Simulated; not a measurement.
{"title": "Ordered monolayers of R–OH (R = octadecyl) on bare Cu(100)", "method": "Plane-wave PAW DFT in VASP 6.6.1, at 0 K with no vibrations. rev-vdW-DF2 relaxed the structures, and r²SCAN+rVV10, optB88-vdW and BEEF-vdW are single points on those. The three vdW-DFs use VASP's recommended PAW datasets at 500 eV, and r²SCAN+rVV10 harder ones at 600 eV. The single points have real-space projectors, a dipole correction and on a metal a finer mesh of k-points than the relaxations. Smearing is Gaussian, of 0.15 eV on a metal and otherwise 0.03, and energies are extrapolated to none. At each density, rigid molecules with extended chains were packed from random starts, the learned potential PET-MAD-S with D3 relaxed and varied the best of those, and DFT relaxed the lowest few. The free molecule is the lowest of up to four conformers, with its chain extended.", "known_errors": "This kind of calculation missed our marks against measured monolayers, each of which was compared at its measured density, or else at the one with the lowest energy per molecule. For 33 layers the change of work function was off by 0.5 to 0.6 eV (69 to 87%, by the functional), mostly too negative, which is about as poor as guessing one value. Only 8 of those were measured from a clean face, and there rev-vdW-DF2 was off by 0.4 eV (56%). The tilts of 22 were off by 23° (109%), mostly too large. The thicknesses of 13 were off by 18%, and the densities of 18 by 19%, both mostly too small. The energies are unchecked. A second, harder search of 55 random layers found a packing over 0.1 eV lower for 3 of them, by up to 0.3 eV (16%). It moved their changes of work function, which depend strongly on the packing, by about 0.14 eV (12%) on average, and by up to 1.6 eV. Finer k-points moved 16 layers' energies by at most 0.02 eV (0.3% on average). The layer is a perfect crystal with at most three molecules in its cell, on a flat face. So small a cell can space the heads unevenly, which overstates a layer's crowding. A real layer has disordered chains, domains and pinholes, and may rebuild the face, as thiolates do on Cu, Ag and Au by binding adatoms. The search started from the stated form of the head, with acidic protons free to move, so another form may be lower. No barrier to forming the layer, or to its falling apart, was calculated. The energies leave out the entropy that a gas loses on binding, and any solvent, so they don't by themselves say which density forms. ", "face": {"name": "bare Cu(100)", "made": "The slab was cut from the bulk crystal, with 4 atomic layers. The lowest 2 are held at the bulk's places. It keeps the lattice constants of r²SCAN+rVV10, and was relaxed again in each layer's own cell."}, "molecule": {"formula": "C₁₈H₃₈O", "smiles": "OCCCCCCCCCCCCCCCCCC", "R": "octadecyl"}, "equation": "R–OH → RO* + ½ H₂", "notation": "* marks what is on the face, and a negative energy is downhill from the clean face and the gas. A tilt is from the face's normal, and the thickness runs from the clean face's highest atom to each molecule's highest, both other than H, and is averaged over the cell's molecules. The change of work function is that of the vacuum level over the face, against that under the slab.", "layers": [{"molecules_per_nm²": 5.26, "area_per_molecule_Å²": 19.0, "molecules_in_the_cell": 2, "k_points": "6×9", "energy_of_the_equation_per_molecule_eV": {"rev-vdW-DF2": -1.87, "r²SCAN+rVV10": -2.11, "optB88-vdW": -2.57, "BEEF-vdW": -1.15}, "energy_per_area_in_rev-vdW-DF2_eV_per_nm²": -9.8, "change_of_work_function_eV": {"rev-vdW-DF2": -1.34, "r²SCAN+rVV10": -1.33, "optB88-vdW": -1.34, "BEEF-vdW": -1.16}, "work_function_of_the_clean_slab_eV": {"rev-vdW-DF2": 4.83, "r²SCAN+rVV10": 4.66, "optB88-vdW": 4.83, "BEEF-vdW": 4.74}, "tilt_of_each_tail_degrees": [27, 29], "thickness_Å": 21.6, "gauche_bonds_within_the_cell's_tails": 0, "each_molecule's_bonds_to_the_face_Å": ["O–Cu 1.98, O–Cu 2.02", "O–Cu 2.11, O–Cu 2.12, O–Cu 2.20, O–Cu 2.23"], "packings_relaxed_with_the_potential": 78, "DFT's_other_packings_above_it_eV_per_molecule": [0.06, 0.06]}, {"molecules_per_nm²": 4.51, "area_per_molecule_Å²": 22.2, "molecules_in_the_cell": 2, "k_points": "5×7", "energy_of_the_equation_per_molecule_eV": {"rev-vdW-DF2": -1.89, "r²SCAN+rVV10": -2.09, "optB88-vdW": -2.56, "BEEF-vdW": -1.36}, "energy_per_area_in_rev-vdW-DF2_eV_per_nm²": -8.5, "change_of_work_function_eV": {"rev-vdW-DF2": -1.52, "r²SCAN+rVV10": -1.52, "optB88-vdW": -1.49, "BEEF-vdW": -1.35}, "work_function_of_the_clean_slab_eV": {"rev-vdW-DF2": 4.81, "r²SCAN+rVV10": 4.65, "optB88-vdW": 4.83, "BEEF-vdW": 4.73}, "tilt_of_each_tail_degrees": [36, 38], "thickness_Å": 19.7, "gauche_bonds_within_the_cell's_tails": 0, "each_molecule's_bonds_to_the_face_Å": ["O–Cu 2.09, O–Cu 2.10, O–Cu 2.28, O–Cu 2.33", "O–Cu 2.15, O–Cu 2.15, O–Cu 2.18, O–Cu 2.22"], "packings_relaxed_with_the_potential": 80, "DFT's_other_packings_above_it_eV_per_molecule": [0.01, 0.1]}, {"molecules_per_nm²": 3.94, "area_per_molecule_Å²": 25.4, "molecules_in_the_cell": 1, "k_points": "8×9", "energy_of_the_equation_per_molecule_eV": {"rev-vdW-DF2": -1.86, "r²SCAN+rVV10": -2.08, "optB88-vdW": -2.54, "BEEF-vdW": -1.25}, "energy_per_area_in_rev-vdW-DF2_eV_per_nm²": -7.3, "change_of_work_function_eV": {"rev-vdW-DF2": -0.68, "r²SCAN+rVV10": -0.68, "optB88-vdW": -0.64, "BEEF-vdW": -0.51}, "work_function_of_the_clean_slab_eV": {"rev-vdW-DF2": 4.82, "r²SCAN+rVV10": 4.66, "optB88-vdW": 4.82, "BEEF-vdW": 4.73}, "tilt_of_each_tail_degrees": [47], "thickness_Å": 17.1, "gauche_bonds_within_the_cell's_tails": 0, "each_molecule's_bonds_to_the_face_Å": ["O–Cu 1.97, O–Cu 1.97"], "packings_relaxed_with_the_potential": 69, "DFT's_other_packings_above_it_eV_per_molecule": [0.02, 0.08]}], "between_the_densities": {"molecules_per_nm²_with_the_lowest_energy_per_molecule": {"rev-vdW-DF2": 4.51, "r²SCAN+rVV10": 5.26, "optB88-vdW": 5.26, "BEEF-vdW": 4.51}, "one_density_is_within_0.05_eV_of_the_lowest_in_every_method": true, "energy_of_each_added_molecule_eV": {"from 3.94 to 4.51 per nm²": {"rev-vdW-DF2": -2.1, "r²SCAN+rVV10": -2.2, "optB88-vdW": -2.7, "BEEF-vdW": -2.1}, "from 4.51 to 5.26 per nm²": {"rev-vdW-DF2": -1.7, "r²SCAN+rVV10": -2.2, "optB88-vdW": -2.7, "BEEF-vdW": 0.1}}, "note": "An added molecule's energy is a small difference between two layers, which magnifies their errors several times."}, "structure_of_one_layer": {"molecules_per_nm²": 4.51, "cell_Å": [[-7.552, 2.518, 0.0], [-2.518, -5.035, 0.0], [0.0, 0.0, 48.0]], "atoms_Å": ["Cu -6.29 -1.26 1.00 held", "Cu -5.04 0.00 2.78 held", "Cu -3.77 1.25 4.58", "Cu -5.02 -2.50 6.46", "Cu -6.29 1.26 1.00 held", "Cu -7.55 -2.52 2.78 held", "Cu -6.30 -1.25 4.66", "Cu -5.06 -0.02 6.44", "Cu -3.78 -1.26 1.00 held", "Cu -2.52 0.00 2.78 held", "Cu -3.78 -3.77 4.66", "Cu -2.53 -2.53 6.46", "Cu -3.78 1.26 1.00 held", "Cu -5.04 -2.52 2.78 held", "Cu -3.77 -1.26 4.66", "Cu -2.51 -0.01 6.47", "Cu -1.26 -1.26 1.00 held", "Cu 0.00 0.00 2.78 held", "Cu -8.81 -1.27 4.66", "Cu -7.54 -0.03 6.46", "Cu -3.78 -3.78 1.00 held", "Cu -2.52 -2.52 2.78 held", "Cu -1.27 -1.25 4.60", "Cu 0.03 0.03 6.45", "Cu -8.81 -1.26 1.00 held", "Cu -7.55 0.00 2.78 held", "Cu -6.29 1.26 4.63", "Cu -7.56 -2.50 6.45", "O -8.60 1.28 7.72", "C -8.36 1.27 9.14", "C -8.70 -0.08 9.75", "C -8.43 -0.12 11.26", "C -8.81 -1.46 11.89", "C -8.51 -1.53 13.39", "C -8.91 -2.87 14.01", "C -8.57 -2.98 15.50", "C -8.99 -4.32 16.11", "C -8.63 -4.46 17.59", "C -9.04 -5.81 18.18", "C -8.68 -5.97 19.65", "C -9.09 -7.33 20.23", "C -8.72 -7.51 21.70", "C -9.15 -8.86 22.27", "C -8.79 -9.03 23.75", "C -9.22 -10.38 24.33", "C -8.89 -10.54 25.81", "C -9.32 -11.89 26.38", "H -8.96 2.07 9.61", "H -7.29 1.52 9.32", "H -9.76 -0.31 9.54", "H -8.10 -0.86 9.24", "H -8.99 0.69 11.76", "H -7.36 0.09 11.45", "H -9.88 -1.66 11.72", "H -8.27 -2.28 11.37", "H -9.03 -0.71 13.91", "H -7.43 -1.36 13.56", "H -10.00 -3.03 13.87", "H -8.41 -3.69 13.47", "H -7.48 -2.83 15.64", "H -9.06 -2.15 16.05", "H -8.51 -5.14 15.54", "H -10.08 -4.46 15.98", "H -9.10 -3.64 18.17", "H -7.53 -4.32 17.72", "H -10.14 -5.94 18.05", "H -8.57 -6.62 17.59", "H -9.14 -5.16 20.24", "H -7.58 -5.84 19.78", "H -10.19 -7.46 20.10", "H -8.63 -8.14 19.63", "H -7.63 -7.38 21.82", "H -9.18 -6.70 22.29", "H -8.68 -9.67 21.68", "H -10.24 -8.99 22.14", "H -7.69 -8.91 23.87", "H -9.25 -8.21 24.33", "H -10.31 -10.51 24.18", "H -8.74 -11.20 23.76", "H -7.80 -10.41 25.95", "H -9.37 -9.72 26.39", "H -10.41 -12.02 26.30", "H -9.05 -11.99 27.44", "H -8.85 -12.72 25.83", "O -3.81 1.22 7.67", "C -3.82 1.16 9.11", "C -4.34 -0.18 9.62", "C -4.21 -0.33 11.13", "C -4.65 -1.70 11.66", "C -4.41 -1.88 13.16", "C -4.84 -3.25 13.68", "C -4.54 -3.44 15.17", "C -4.97 -4.80 15.71", "C -4.64 -5.00 17.19", "C -5.07 -6.36 17.75", "C -4.72 -6.55 19.22", "C -5.14 -7.91 19.78", "C -4.77 -8.09 21.25", "C -5.19 -9.45 21.82", "C -4.82 -9.63 23.30", "C -5.25 -10.97 23.88", "C -4.88 -11.15 25.35", "C -5.31 -12.50 25.92", "H -4.45 1.99 9.50", "H -2.79 1.33 9.48", "H -5.39 -0.31 9.30", "H -3.77 -0.99 9.11", "H -4.79 0.47 11.64", "H -3.15 -0.16 11.42", "H -5.72 -1.85 11.43", "H -4.10 -2.49 11.11", "H -4.95 -1.08 13.71", "H -3.34 -1.72 13.38", "H -5.92 -3.39 13.50", "H -4.32 -4.04 13.10", "H -3.46 -3.30 15.35", "H -5.05 -2.64 15.75", "H -4.48 -5.61 15.12", "H -6.06 -4.94 15.56", "H -5.12 -4.20 17.78", "H -3.55 -4.87 17.34", "H -6.16 -6.49 17.61", "H -4.60 -7.16 17.15", "H -5.19 -5.75 19.82", "H -3.62 -6.42 19.36", "H -6.23 -8.04 19.65", "H -4.67 -8.72 19.18", "H -3.68 -7.96 21.38", "H -5.24 -7.29 21.85", "H -4.72 -10.26 21.23", "H -6.28 -9.58 21.70", "H -3.73 -9.50 23.42", "H -5.29 -8.81 23.89", "H -6.34 -11.10 23.76", "H -4.79 -11.79 23.29", "H -3.79 -11.02 25.47", "H -5.34 -10.33 25.94", "H -6.41 -12.62 25.87", "H -5.01 -12.61 26.98", "H -4.86 -13.33 25.35"]}, "run_times": ["rev-vdW-DF2 relaxation of a molecule in VASP, with the learned potential PET-MAD-S choosing the steps, 2 runs (57 atoms): 377 to 434 s each on 32 vCPUs (AMD EPYC).", "single points of a molecule in VASP, in rev-vdW-DF2, optB88-vdW, BEEF-vdW (57 atoms): 462 s on 32 vCPUs (AMD EPYC).", "single points of a molecule in VASP, in r²SCAN+rVV10 (57 atoms): 810 s on 32 vCPUs (AMD EPYC).", "rev-vdW-DF2 relaxation of a molecule in VASP, with the learned potential PET-MAD-S choosing the steps (2 atoms): 160 s on 8 vCPUs (AMD EPYC).", "single points of a molecule in VASP, in rev-vdW-DF2, optB88-vdW, BEEF-vdW (2 atoms): 206 s on 8 vCPUs (AMD EPYC).", "single points of a molecule in VASP, in r²SCAN+rVV10 (2 atoms): 183 s on 8 vCPUs (AMD EPYC).", "search over packings with the learned potential PET-MAD-S and D3, 2 runs (136 to 140 atoms): 742 to 910 s each on 32 vCPUs (AMD EPYC).", "rev-vdW-DF2 relaxation in VASP, with the learned potential PET-MAD-S choosing the steps, 11 runs (72 to 140 atoms): 1,112 to 10,384 s each on 32 vCPUs (AMD EPYC).", "rev-vdW-DF2 relaxation in VASP, with the learned potential PET-MAD-S choosing the steps, 8 runs (16 to 28 atoms): 620 to 1,983 s each on 16 vCPUs (AMD EPYC).", "single points in VASP, in rev-vdW-DF2, optB88-vdW, BEEF-vdW, 5 runs (72 to 140 atoms): 1,711 to 4,472 s each on 32 vCPUs (AMD EPYC, Intel Xeon).", "single points in VASP, in rev-vdW-DF2, optB88-vdW, BEEF-vdW, 5 runs (16 to 28 atoms): 1,541 to 3,002 s each on 16 vCPUs (AMD EPYC, Intel Xeon).", "single points in VASP, in r²SCAN+rVV10, 6 runs (16 to 140 atoms): 1,419 to 5,528 s each on 32 vCPUs (AMD EPYC).", "single points in VASP, in rev-vdW-DF2, with spin, 3 runs (72 to 140 atoms): 1,187 to 1,491 s each on 32 vCPUs (AMD EPYC).", "search over packings with the learned potential PET-MAD-S and D3 (72 atoms): 341 s on 16 vCPUs (AMD EPYC)."]}